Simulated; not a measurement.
{"formula": "CaYF5", "space_group": "C2/c", "property": "orbital make-up of the electronic states", "method": {"name": "r²SCAN, with Löwdin's projections of the states", "program": "our DFT code", "known_error": "In our tests on 61 crystals, our DFT code and VASP agreed within 0.05 eV on a centre and 1 point on a share nine times in ten, but another choice of orbitals often changes a share by 10 to 60% of itself, and typically moves a centre by 0.1 eV, or by 0.3 for an early metal's d and 0.7 for a metal's p."}, "notes": ["Our DFT code projects the states on free atoms' orbitals, made orthogonal by Löwdin's method, and our own script averages over energy, so counts and shares are approximate.", "A shell's centre is the mean energy of the middle 80% of its filled states, over all its element's atoms, and its marks are the means around their 10% and 90% points. Its count includes its share of the bonds, so a formally empty shell has one too.", "What a shell has below the lowest energy that is counted, as in the 2s bands of N, O and F, is left out, so its count can be short.", "Energies are from the valence-band top, and states are counted down to −12 eV. A shell may have gaps between its marks, so its centre is a mean and needn't be a level. Weight in a distant band can pull a mark far out, and the centre too.", "The shares of the highest filled and the lowest empty state are means over any states that are degenerate with them. Those within 0.3 eV can differ, since a flatter band nearby can outweigh that state.", "The rest of the states lies in shells that aren't named, such as most elements' outer s, or in no orbital, as between the atoms. At the lowest empty state it is so large that the named shells are a poor description. Most metals' empty p shells aren't projected on, so their neighbours' counts and shares take in part of that weight.", "The empty d shell of Ca is projected on for the shares, and not for the counts.", "The d shells of Ca and Y are wide enough to take in part of the neighbours' states, so their weight in the filled states can be too high.", "The remaining notes are on the crystal's structure and ground state.", "The gap of a halide in r²SCAN is typically 25 to 35% too narrow, by our tests."], "structure": {"cell": {"a": 4.204, "b": 15.231, "c": 5.536, "beta": 94.11}, "sites": [["Ca", "4e", 0, 0.1804, 0.25], ["Y", "4e", 0, 0.4222, 0.25], ["F", "4e", 0, 0.8721, 0.25], ["F", "8f", 0.0019, 0.3054, 0.9957], ["F", "8f", 0.2406, 0.4576, 0.6119]], "relaxed_in": "r²SCAN", "starting_structure": "a guess, made by putting other elements into another crystal's structure, and relaxing or resizing it with learned potentials"}, "values": {"filled_shells": {"Y 4d": {"electrons_per_atom": 1.0, "centre_eV": -2.33, "lower_mark_eV": -3.0, "upper_mark_eV": -1.1}, "F 2p": {"electrons_per_atom": 5.7, "centre_eV": -1.44, "lower_mark_eV": -2.7, "upper_mark_eV": -0.4}}, "shares_within_0.3_eV_of_the_valence_band_top_percent": {"F 2p": 99, "the rest": 1}, "shares_within_0.3_eV_of_the_conduction_band_bottom_percent": {"Y 4d": 67, "Ca 3d": 15, "F 2p": 5, "the rest": 13}, "shares_of_the_highest_filled_state_percent": {"F 2p": 99}, "shares_of_the_lowest_empty_state_percent": {"Y 4d": 42, "Ca 3d": 3, "F 2p": 2, "the rest": 53}}, "ground_state": {"method": "r²SCAN", "program": "our DFT code", "energy_above_hull_meV_per_atom": 51, "magnetic_order": "none"}, "run_times": {"this_property": ["Our DFT code, r²SCAN single point with density of states, 2 runs (14 atoms, 180 k-points, 1,960-point k-mesh for the density of states): 28 to 36 s each on 16 vCPUs (AMD EPYC).", "Of these, the runs added for the analysis of the shells (methods run: r²SCAN) used 7.5 vCPU-minutes.", "Of these, the runs added for the analysis of the band edges (methods run: r²SCAN) used 9.6 vCPU-minutes.", "A calculation may also rest on runs that weren't added for it."]}}